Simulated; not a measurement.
{"reaction": "H2O + Si(OCH3)(OSiH3)3 → CH3OH + Si(OH)(OSiH3)3", "site": "Si(OCH3)(OSiH3)3 stands for a methoxy group. The surface is silica.", "what": "Exchange. It breaks H–O and Si–O, and makes H–O and Si–O.", "about": "In area-selective deposition, unwanted growth often starts at a few sites or flaws of the surface that should stay bare. This is one first reaction at such a site, of a precursor, a fragment of one, an inhibitor, a co-reactant or a by-product. The second reactant is a small molecule that stands for one site of a surface, and its other groups only cap the bonds that would go on into the solid. It's free in the gas, so it lacks the solid's stiffness, crowding and neighbouring sites, and a cap that bends round and binds can set a value or a trend. Each molecule is taken as a monomer, though some dimerise, as many of Al's do. The entropies and rates are those of two free molecules, so they don't give a chance of sticking to a surface. The reaction was listed by rule, so the same pair may react faster in another way, and its molecules may never have been made. A complex may be held by a cap, and needn't be the lowest. Formulas show which atoms were joined at the start, and no multiple bonds.", "method": {"program": "PySCF 2.15.1, in Gaussian basis sets with density fitting. Elements beyond Kr have scalar-relativistic core potentials, and lighter ones no relativity.", "search": "The learned potential OrbMol-v2 searched each molecule's shapes, conformers and spins. It sought the path from random guesses with the bonds half made, and by drawing the free molecules together, and followed each saddle down on both sides. Isomers of one complex are taken to interconvert freely.", "structures": "The lowest few forms of each molecule and the lowest path's saddles were relaxed in ωB97X-D3(BJ), in def2-TZVP with def2-SVP on C and H. So were that path's intermediates, and the reactants' complex and the deepest one where the potential binds them by over 34 kJ/mol, in one whole spin. That functional also gave the harmonic vibrations (by finite differences), the dipoles, the Mayer bond orders and the Hirshfeld charges, whose free atoms are spherical, spin-restricted Hartree–Fock ones.", "energies": "Single points on those structures in def2-TZVPD, with no counterpoise correction. ωB97M-V is the main method, and each molecule has the spin that is lowest in it. Open shells are unrestricted, and so is a singlet saddle, pair's complex or molecule with a partly filled d shell, where ωB97X-D3(BJ) finds that lower. Those states were tested for stability only in that functional, from which the others start. The d⁰ molecules of Cr, Ru and Os were tested too, unless a doubt says otherwise, but are taken as open shells only where all four functionals prefer that by 8 kJ/mol or more, since exact exchange favours it. Other singlet molecules are restricted and untested. r²SCAN has no exact exchange, and usually puts barriers too low. Spin–orbit coupling is left out, but for the levels of free O, OH and halogen atoms, which are from separate first-order PBE0 runs in our DFT code.", "CCSD(T)": "On restricted Hartree–Fock orbitals with a frozen core, in def2-TZVPP, plus MP2's change on going to def2-QZVPP. It isn't extrapolated to a complete basis. Transition metals' outer s and p shells, and the d shells of Ga to Br and In to I, are correlated in these valence bases with no counterpoise correction, which overbinds their saddles and complexes (by up to 26 kJ/mol, or 39%, in a few tests in MP2).", "thermal_terms": "Ideal gases at 1 bar, of rigid rotors with unscaled harmonic vibrations, each in one conformer. The entropy of modes under about 100 cm⁻¹ is damped by Grimme's formula. All the methods share these terms.", "rates": "Transition-state theory from the free reactants over each saddle, with Eckart's tunnelling. That is in series with their meeting, as hard spheres 5 Å across, and with the products' parting, by detailed balance with such a meeting (or for a single product, with its falling apart at kT/h). They're forward rates, in the limit of high pressure, with any complex in a steady state. An error of 10 kJ/mol changes one eightfold at 300 °C. The shared entropies' error can be tenfold too, and isn't in the spread."}, "known_errors": ["Against measurements on small molecules, ωB97M-V missed three of our five marks. Its reaction enthalpies are off by 7 kJ/mol on average (8%) in 27 cases with no transition metal, which passed, and by 20 (24%) in 14 with one, which missed. Its 16 rates of abstraction are off threefold on average, which passed. Its 12 other rates are off twentyfold, and their changes between like cases by 106%, which missed. The worst are its only two of transition metals: Ti(NMe2)4 with NH3 is ten million times too slow, for no known reason, and Fe(CO)4 with H2, which changes spin, 20,000 times too fast. Its 20 activation energies are off by 7 kJ/mol (42%), which missed. In that order CCSD(T), which lacks that Ti case, is off by 6%, 16%, elevenfold, eightfold and 21%. Four more cases have no calculated rate. Nearly all the rates are of silanes and germanes, and none is of Mo, W, Ru, Rh or Ir, nor of an exchange between centres, a silylation, an addition to an oxo or a transfer of O.", "In 47 random cases with a rate, most of them small, a separate search from other random starts gave one over ten times higher in 1 (2%), by 300,000 times, and over ten times lower in 2.", "DFT refines only the potential's lowest saddle for a stage, unless that fails. ", "No site's model was checked against a measurement on a surface. So a small difference between two sites may be chance."], "molecules": {"H2O": {"spin": "singlet", "reacting_bonds": ["H–O 0.96 Å, order 1.00"], "dipole_D": 2.05, "symmetry_number": 2}, "Si(OCH3)(OSiH3)3": {"spin": "singlet", "reacting_bonds": ["Si–O 1.62 Å, order 1.24"], "charges_e": ["Si +0.60"], "dipole_D": 1.13, "symmetry_number": 1}, "CH3OH": {"spin": "singlet", "reacting_bonds": ["H–O 0.96 Å, order 0.98"], "dipole_D": 1.78, "symmetry_number": 1}, "Si(OH)(OSiH3)3": {"spin": "singlet", "reacting_bonds": ["Si–O 1.63 Å, order 1.34"], "charges_e": ["Si +0.61"], "dipole_D": 0.85, "symmetry_number": 1}}, "reaction_enthalpy_at_298_K_kJ_mol": {"ωB97M-V": 5.6, "PW6B95-D3(BJ)": 4.7, "PBE0-D3(BJ)": 4.8, "r²SCAN-D4": 4.7, "CCSD(T)": 6.0, "range": "1.3 kJ/mol, of values near zero", "signs": "agree"}, "of_which_zero_point_kJ_mol": 3.8, "reaction_entropy_at_298_K_J_mol_K": 16.0, "ωB97M-V_reaction_free_energy_at_1_bar_kJ_mol": {"100 °C": -0.8, "200 °C": -3.1, "300 °C": -5.4, "400 °C": -7.9}, "paths": [{"whole_spin": "singlet", "tries": 224, "path": "The lowest found. A lower one may exist.", "stages": [{"saddle_between": "the reactants' complex and the products' complex, by descents on the potential, whose saddle is like this one", "imaginary_mode_cm-1": "908i", "enthalpy_over_the_free_reactants_at_298_K_kJ_mol": {"ωB97M-V": 79.0, "PW6B95-D3(BJ)": 79.8, "PBE0-D3(BJ)": 76.3, "r²SCAN-D4": 71.7, "range": "8.1 kJ/mol, 11% of their mean size", "signs": "agree"}, "of_which_zero_point_kJ_mol": 6.3, "entropy_at_298_K_J_mol_K": -197.4, "parting": ["H–O 1.31 Å, order 0.36", "Si–O 1.79 Å, order 0.80"], "forming": ["H–O 1.13 Å, order 0.55", "Si–O 1.89 Å, order 0.85"], "charge_on_the_first_reactants_atoms_e": 0.07, "structure_Å": "O 0.00 0.00 0.00; H -1.00 0.54 -0.65; H 0.35 0.45 0.78; C -1.85 0.96 -2.75; H -1.49 1.62 -3.55; H -1.87 -0.08 -3.11; H -2.85 1.26 -2.43; O -0.96 1.08 -1.64; Si 0.77 0.62 -1.61; O 1.83 1.53 -0.74; Si 2.88 2.66 -1.33; H 3.71 3.09 -0.17; H 3.77 2.09 -2.37; H 2.16 3.83 -1.87; O 1.04 1.33 -3.11; Si 1.60 0.67 -4.49; H 2.91 -0.02 -4.30; H 1.78 1.78 -5.47; H 0.62 -0.30 -5.06; O 1.12 -0.92 -2.06; Si 1.12 -2.35 -1.23; H 1.77 -3.35 -2.11; H -0.27 -2.80 -0.94; H 1.90 -2.25 0.03"}], "lowest_complexes_found": [{"what": "the products' complex", "enthalpy_over_the_free_reactants_at_298_K_kJ_mol": {"ωB97M-V": -26.8, "PW6B95-D3(BJ)": -26.7, "PBE0-D3(BJ)": -22.7, "r²SCAN-D4": -25.7, "range": "4.1 kJ/mol, 16% of their mean size", "signs": "agree"}, "entropy_at_298_K_J_mol_K": -158.4, "parting": ["H–O 2.09 Å, order 0.00", "Si–O 2.97 Å, order 0.04"], "forming": ["H–O 0.97 Å, order 0.95", "Si–O 1.65 Å, order 1.24"], "charge_on_the_first_reactants_atoms_e": 0.05}]}], "rates": {"°C": [100, 200, 300, 400], "log10_rate_constant_cm3_per_molecule_and_s": {"ωB97M-V": [-27.4, -24.8, -23.0, -21.8], "PW6B95-D3(BJ)": [-27.5, -24.9, -23.1, -21.8], "PBE0-D3(BJ)": [-27.0, -24.5, -22.8, -21.5], "r²SCAN-D4": [-26.4, -24.0, -22.4, -21.2], "range": [1.1, 0.9, 0.7, 0.6]}, "ωB97M-V_log10_chance_per_collision": [-18.1, -15.6, -13.9, -12.6], "ωB97M-V_limited_at_300_°C_by": "a saddle", "ωB97M-V_tunnelling_factor_at_the_highest_saddle": [1.8, 1.4, 1.3, 1.2]}, "run_times": ["search over shapes, conformers and spins, with the learned potential OrbMol-v2, 4 runs (3 to 21 atoms): 12 to 102 s each on 4 vCPUs (AMD EPYC, Intel Xeon).", "ωB97X-D3(BJ) relaxations and vibrations, and single points in four functionals, in PySCF, 2 runs (3 to 6 atoms): 18 to 31 s each on 4 vCPUs (AMD EPYC).", "ωB97X-D3(BJ) relaxations and vibrations, and single points in four functionals, in PySCF, 2 runs (18 to 21 atoms): 841 to 1,387 s each on 16 vCPUs (AMD EPYC).", "search for a reaction's path, with the learned potential OrbMol-v2, 2 runs (24 atoms): 813 to 1,091 s each on 16 vCPUs (AMD EPYC).", "ωB97X-D3(BJ) saddle search and vibrations, and single points in four functionals, in PySCF (24 atoms): 3,336 s on 16 vCPUs (AMD EPYC).", "ωB97X-D3(BJ) relaxation of a complex, its vibrations, and single points in four functionals, in PySCF (24 atoms): 2,330 s on 16 vCPUs (AMD EPYC).", "CCSD(T) in a triple-zeta basis, and MP2 in that and a quadruple-zeta one, in PySCF, 2 runs (3 to 6 atoms): 5 to 21 s each on 4 vCPUs (AMD EPYC).", "CCSD(T) in a triple-zeta basis, and MP2 in that and a quadruple-zeta one, in PySCF, 2 runs (18 to 21 atoms): 2,773 to 4,379 s each on 32 vCPUs (AMD EPYC, Intel Xeon)."]}